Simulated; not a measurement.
{"series": "The cleavage of fcc crystals on (1 1 1), with Ta on their sites, 1 in 4 cells", "what_changes": "the crystal", "about": "These values are gathered from the members' own records, and the series may have further members that aren't given here. A pair of members is compared in the methods that have both. The methods disagree on it if two put it in opposite orders, each by more than any stated margin, and it's otherwise too close to tell if one is within that margin. Signs are counted likewise. A percentage is null where the mean size is within the margin. Agreement between methods doesn't show that they're right.", "quantities": [{"quantity": "the change in the relaxed work of separation, in eV for each guest", "methods_and_checks": ["The work of separation is the energy to part the crystal at a cut, per unit area, and so is the sum of the two new faces' energies. The rigid one moves the two sides apart with no atom relaxed, and the traction is its slope with the opening. The relaxed work's change for each guest is the guest's energy on the new face less that in the crystal, which is the segregation energy in Rice and Wang's theory of embrittlement. A negative one weakens the crystal. The number of guests is fixed, as in a fast fracture, and every cell is neutral. r²SCAN relaxed a member in VASP 6.6.1 (a patched build), and any other functional is a single point on its structures, strained to its own lattice but for HSE06 and r²SCAN+rVV10. On the cases calculated so far, the main method missed its check against published measurements, most of them taken from abstracts or at second hand: against solutes' measured enthalpies of segregation to elements' surfaces, the sign was right in 63 of 69. The size was off by 85% (0.33 eV) at the median of 30, and typically 1.7 times the measured one, and the order was right in 87% of the pairs whose measurements differ by over 30%."], "members": [{"member": "Al", "r2SCAN": 0.39, "PBEsol": 0.53, "RPBE": 0.45, "r2SCAN+rVV10": 0.43}, {"member": "Cu", "r2SCAN": 0.07, "PBEsol": 0.1, "RPBE": 0.33, "r2SCAN+rVV10": 0.08}, {"member": "Rh", "note": "From either of two starts, a single point for PBEsol's value kept under half the moments of the state that it repeats, so it may be another magnetic state's. From either of two starts, a single point for RPBE's value kept under half the moments of the state that it repeats, so it may be another magnetic state's. r²SCAN gave the host's atoms at the faces moments of up to 0.5 μB, though the crystal isn't a magnet. It tends to overstate metals' magnetism.", "r2SCAN": 0.49, "PBEsol": 0.39, "RPBE": 0.52, "r2SCAN+rVV10": 0.46}, {"member": "Ir", "r2SCAN": 0.36, "PBEsol": 0.31, "RPBE": 0.39, "r2SCAN+rVV10": 0.32}], "agreement": {"margin": 0.03, "all methods": {"on_each_member's_sign": {"agree": 4, "disagree": 0}, "on_each_pair's_order": {"agree": 4, "disagree": 1, "too_close_to_tell": 1}}, "PBEsol against r2SCAN": {"on_each_member's_sign": {"agree": 4, "disagree": 0}, "on_each_pair's_order": {"agree": 4, "disagree": 1, "too_close_to_tell": 1}, "mean_difference": 0.005, "mean_absolute_difference_as_percent_of_the_mean_size": 24.4, "mean_absolute_difference_in_changes_between_members_as_percent_of_their_mean_size": 62.0}, "RPBE against r2SCAN": {"on_each_member's_sign": {"agree": 4, "disagree": 0}, "on_each_pair's_order": {"agree": 5, "disagree": 0, "too_close_to_tell": 1}, "mean_difference": 0.095, "mean_absolute_difference_as_percent_of_the_mean_size": 29.0, "mean_absolute_difference_in_changes_between_members_as_percent_of_their_mean_size": 55.8}, "r2SCAN+rVV10 against r2SCAN": {"on_each_member's_sign": {"agree": 4, "disagree": 0}, "on_each_pair's_order": {"agree": 4, "disagree": 0, "too_close_to_tell": 2}, "mean_difference": -0.005, "mean_absolute_difference_as_percent_of_the_mean_size": 9.2, "mean_absolute_difference_in_changes_between_members_as_percent_of_their_mean_size": 21.7}}}, {"quantity": "the change in the peak of the rigid traction, in per cent", "methods_and_checks": ["The work of separation is the energy to part the crystal at a cut, per unit area, and so is the sum of the two new faces' energies. The rigid one moves the two sides apart with no atom relaxed, and the traction is its slope with the opening. The relaxed work's change for each guest is the guest's energy on the new face less that in the crystal, which is the segregation energy in Rice and Wang's theory of embrittlement. A negative one weakens the crystal. The number of guests is fixed, as in a fast fracture, and every cell is neutral. r²SCAN relaxed a member in VASP 6.6.1 (a patched build), and any other functional is a single point on its structures, strained to its own lattice but for HSE06 and r²SCAN+rVV10. On the cases calculated so far, the main method missed its check against published measurements, most of them taken from abstracts or at second hand: against solutes' measured enthalpies of segregation to elements' surfaces, the sign was right in 63 of 69. The size was off by 85% (0.33 eV) at the median of 30, and typically 1.7 times the measured one, and the order was right in 87% of the pairs whose measurements differ by over 30%."], "members": [{"member": "Al", "r2SCAN": 16.7, "PBEsol": 25.6, "RPBE": 23.7, "r2SCAN+rVV10": 17.1}, {"member": "Cu", "r2SCAN": 3.5, "PBEsol": 3.1, "RPBE": 8.9, "r2SCAN+rVV10": 3.2}, {"member": "Rh", "note": "From either of two starts, a single point for PBEsol's value kept under half the moments of the state that it repeats, so it may be another magnetic state's. From either of two starts, a single point for RPBE's value kept under half the moments of the state that it repeats, so it may be another magnetic state's. r²SCAN gave the host's atoms at the faces moments of up to 0.5 μB, though the crystal isn't a magnet. It tends to overstate metals' magnetism.", "r2SCAN": 4.8, "PBEsol": 2.0, "RPBE": 5.1, "r2SCAN+rVV10": 4.1}, {"member": "Ir", "r2SCAN": 2.4, "PBEsol": 1.1, "RPBE": 2.3, "r2SCAN+rVV10": 2.0}], "agreement": {"margin": 1.0, "all methods": {"on_each_member's_sign": {"agree": 4, "disagree": 0}, "on_each_pair's_order": {"agree": 4, "disagree": 1, "too_close_to_tell": 1}}, "PBEsol against r2SCAN": {"on_each_member's_sign": {"agree": 4, "disagree": 0}, "on_each_pair's_order": {"agree": 4, "disagree": 1, "too_close_to_tell": 1}, "mean_difference": 1.1, "mean_absolute_difference_as_percent_of_the_mean_size": 48.9, "mean_absolute_difference_in_changes_between_members_as_percent_of_their_mean_size": 81.4}, "RPBE against r2SCAN": {"on_each_member's_sign": {"agree": 4, "disagree": 0}, "on_each_pair's_order": {"agree": 5, "disagree": 1}, "mean_difference": 3.15, "mean_absolute_difference_as_percent_of_the_mean_size": 46.7, "mean_absolute_difference_in_changes_between_members_as_percent_of_their_mean_size": 59.7}, "r2SCAN+rVV10 against r2SCAN": {"on_each_member's_sign": {"agree": 4, "disagree": 0}, "on_each_pair's_order": {"agree": 5, "disagree": 0, "too_close_to_tell": 1}, "mean_difference": -0.25, "mean_absolute_difference_as_percent_of_the_mean_size": 6.6, "mean_absolute_difference_in_changes_between_members_as_percent_of_their_mean_size": 7.7}}}]}